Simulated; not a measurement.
{"series": "Thermal ALD on Cu(111) with HCHO", "what_changes": "the metal's precursor", "about": "These values are gathered from the members' own records, and the series may have further members that aren't given here. A pair of members is compared in the methods that have both. The methods disagree on it if two put it in opposite orders, each by more than any stated margin, and it's otherwise too close to tell if one is within that margin. Signs are counted likewise. A percentage is null where the mean size is within the margin. Agreement between methods doesn't show that they're right.", "quantities": [{"quantity": "the lowest temperature at which the film grows, limited or not, in K", "methods_and_checks": ["Our own mean-field simulations of thermal ALD on one face of the film, every 25 °C from 50 to 650 °C, with rate constants from plane-wave DFT: rev-vdW-DF2's structures and vibrations, and each functional's single points. Doses are 10 Pa of the precursor for 2 s and 100 Pa of each co-reactant for 10 s. optB88-vdW is close kin to rev-vdW-DF2, and RPBE has no dispersion, which can give a molecule a false barrier to landing. The model has only the film's own surface and buries free carbon only where a quantity says so, so it can miss the decomposition that ends a real window. It assumes that by-products never return, so that an uphill cycle can run, that a dose of Si or B limits itself, and that just one layer of a compound film can react in a cycle, and mixes freely. It also assumes that H and a co-reactant's own species don't crowd the precursor's, though in DFT's layers they do. Many windows rest on that, so a note gives rev-vdW-DF2's value with shared crowding where it differs. Each cycle has its own list of steps, whose choice can change a carbon-bearing precursor's growth hundreds of times, and decide whether there is any. A full layer can jam, since a step's products need their whole size in it, which can give a false lack of growth. Growth can be very sensitive to those sizes: making one residue 7% smaller cut one cycle's a hundredfold, and giving fragments that differ only in H their own sizes, in place of one, moved some onsets by over 200 K, in several functionals alike. Growth counts as the film's where it's near its composition, the precursor doesn't go on depositing with its residues, and no one foreign solid stays favoured, with over one atom a nm² of its foreign elements on the face, through all the doses (in unlimited growth, the precursor's) of the last cycle, or of most of the last ones where they swing. One usually is after some dose, so a real film may be impure. Growth doesn't count as self-limited where a longer dose of the precursor, or of a co-reactant with Al or Zn, was found to raise the deposit steeply, to several layers. All four functionals put every checked deposition from a halide, a carbonyl or RuO4 too far uphill, by about half of its enthalpy's mean size, so a lack of growth, or etching, may be false even where they agree. This model missed our pass mark against published processes (70% of each outcome right, and temperatures within 50 K, better than guessing their median and 75% in order). So did an earlier version, whose cases guided its changes. It ran at its own doses, on flat faces, and is fitted to no case, but wasn't built blind to any. Growth counted, self-limited or not, at any temperature that the paper tried, unless one foreign solid stayed favoured. The figures are rev-vdW-DF2's. Its new cases are too few for a pass. Of 6 processes that grew the metal, it grew it in 3, but all of those are just old cases with one more dose. In 6 that grew an oxide or a nitride, it grew no metal, but nothing else either. For 7 precursors, its temperatures of decomposition were a mean 219 K from the published ones (42% of the absolute temperature; +162 K with its sign), or 120 K (23%; +40 K) if their carbon can become graphite, against 85 K for guessing their median. Many of the published ones are only upper bounds, and one is disputed. On the old cases, which are no test of the changes, it grew the metal in 19 of the 24 that did (RPBE in 4, and rev-vdW-DF2 in 2 if every adsorbate crowds every other), and wrongly in 3 of the 11 that didn't. It was off by 78 K (16%; +58 K) in 18 lowest reported temperatures of growth, against 47 K for guessing, and by 267 K (50%; +255 K) in 8 of decomposition, or 126 K (24%; +37 K) with graphite, against 86 K. Temperatures outside 50 to 650 °C count as those ends, and without graphite 9 of the 15 precursors didn't decompose below 650 °C. Most of the processes that grew the metal burn the ligands of Ru, Rh or Ir, and none confirms the model's growth from a chloride, or of a silicide or an aluminide. The model also missed our pass mark on published processes for Co, Cu, Ni, Pt, W and four nitrides, with no silicide or aluminide among them. They were listed beforehand, but the model was then changed after runs on closely related cycles, and a few weren't calculated. In rev-vdW-DF2 it grew the metal in 13 of 15 that did (7 if every adsorbate crowds every other, and 4 in RPBE), though two of those were only a Cu precursor's own decomposition. The count stayed at 13 until more of nitrogen's steps were added, which made it 14, but that came after these results had been seen, so the gain is no test. It grew the metal in just 2 of 12 more that had been set aside as poorer tests. It grew a conducting nitride in 2 of 10 that did, and only from 450 °C. Of 28 that gave an oxide, another nitride or nothing, it wrongly grew the conductor in 11 (4 with that crowding), and nothing in 14. With O₂ or O₃ as the only co-reactant, all 12 processes of Co, Cu, Ni and W really gave oxides, but it gave the metal in 7. It was off by a mean 122 K (23% of the absolute temperature; +89 K with its sign) in 11 lowest reported temperatures of growth, most of all on the nitrides, against 79 K for guessing their median. In 11 temperatures of decomposition, many only bounds and none on Cu or Ni, it was off by 264 K (51%; +264 K), or 135 K (26%; +84 K) with graphite, against 66 K. Those figures count as 650 °C the 2 that didn't grow below that, and the 7 that didn't decompose (1 with graphite)."], "members": [{"member": "Cu(P(CH3)3)(acac)", "note": "Perhaps lower in rev-vdW-DF2, r²SCAN+rVV10 and optB88-vdW. At 500 °C in rev-vdW-DF2 the deposit rises in step with the precursor's dose, though the precursor alone deposits almost nothing. That run has only the shared steps, and may crowd the precursor's own O, N or Si differently, so either result may be false. The precursor's carbon has no sink in the model's main runs, so any that stays shuts the face, and limits the growth by assumption. A lack of deposition by the precursor alone, or a window's upper end, is therefore no sign that it's stable. In the other limit, if its carbon can also become graphite with no barrier, which may be too easy, the precursor alone first goes on depositing at 50 °C in rev-vdW-DF2. Only bare C atoms and chains become graphite, so any other fragments can jam the face, and delay that by over 100 K. Growth counts as self-limited at 175 and 325 to 475 °C in rev-vdW-DF2; 400 to 575 °C in r²SCAN+rVV10; 200 °C in optB88-vdW, though it's unlimited at a lower temperature. Only thresholds tell the two apart, so it may still rise in step with the dose. At 400 °C in r²SCAN+rVV10 the cycles don't settle, but swing, and their mean is given. Such swings need the model's uniform layer, and may not be real.", "rev-vdW-DF2": 323.0, "r²SCAN+rVV10": 323.0, "optB88-vdW": 323.0}, {"member": "Cu(P(CH3)3)Cp", "note": "At 425 °C rev-vdW-DF2 favours solid C after Cu(P(CH3)3)Cp, by 1.59 eV an atom. The model keeps such atoms on top, for another dose to remove, so a real film may be less pure, or that solid. As the precursor lands, a ligand already lets go of much of its hold on the metal, so its binding includes that, and its first barriers aren't those of the whole molecule. Whether a search finds such a form is partly chance, and can make similar precursors' binding differ by over 2 eV. The precursor's carbon has no sink in the model's main runs, so any that stays shuts the face, and limits the growth by assumption. A lack of deposition by the precursor alone, or a window's upper end, is therefore no sign that it's stable. In the other limit, if its carbon can also become graphite with no barrier, which may be too easy, the precursor alone first goes on depositing at 400 °C in rev-vdW-DF2. Only bare C atoms and chains become graphite, so any other fragments can jam the face, and delay that by over 100 K.", "rev-vdW-DF2": 698.0, "r²SCAN+rVV10": 598.0}, {"member": "Cu(acac)2", "note": "How much of it would form wasn't calculated. At 500 to 525 °C in rev-vdW-DF2; 525 °C in optB88-vdW the deposit rises in step with the precursor's dose, though the precursor alone deposits almost nothing. That run has only the shared steps, and may crowd the precursor's own O, N or Si differently, so either result may be false. As the precursor lands, a ligand already lets go of much of its hold on the metal, so its binding includes that, and its first barriers aren't those of the whole molecule. Whether a search finds such a form is partly chance, and can make similar precursors' binding differ by over 2 eV. The precursor's carbon has no sink in the model's main runs, so any that stays shuts the face, and limits the growth by assumption. A lack of deposition by the precursor alone, or a window's upper end, is therefore no sign that it's stable. In the other limit, if its carbon can also become graphite with no barrier, which may be too easy, the precursor alone first goes on depositing at 450 °C in rev-vdW-DF2. Only bare C atoms and chains become graphite, so any other fragments can jam the face, and delay that by over 100 K. At 425 °C in rev-vdW-DF2; 400 °C in r²SCAN+rVV10 the cycles don't settle, but swing, and their mean is given. Such swings need the model's uniform layer, and may not be real.", "rev-vdW-DF2": 698.0, "r²SCAN+rVV10": 598.0}, {"member": "Cu(dmap)2", "note": "Perhaps lower in rev-vdW-DF2, r²SCAN+rVV10 and optB88-vdW. Published ALD with this precursor runs at 80 to 175 °C, so any deposition by itself there, and the unlimited growth that follows from it, are probably false. As the precursor lands, a ligand already lets go of much of its hold on the metal, so its binding includes that, and its first barriers aren't those of the whole molecule. Whether a search finds such a form is partly chance, and can make similar precursors' binding differ by over 2 eV. The precursor's carbon has no sink in the model's main runs, so any that stays shuts the face, and limits the growth by assumption. A lack of deposition by the precursor alone, or a window's upper end, is therefore no sign that it's stable. In the other limit, if its carbon can also become graphite with no barrier, which may be too easy, the precursor alone first goes on depositing at 50 °C in rev-vdW-DF2. Only bare C atoms and chains become graphite, so any other fragments can jam the face, and delay that by over 100 K.", "rev-vdW-DF2": 323.0, "r²SCAN+rVV10": 323.0, "optB88-vdW": 323.0}, {"member": "Cu(hfac)(cod)", "note": "Perhaps lower in rev-vdW-DF2, r²SCAN+rVV10 and optB88-vdW. As the precursor lands, a ligand already lets go of much of its hold on the metal, so its binding includes that, and its first barriers aren't those of the whole molecule. Whether a search finds such a form is partly chance, and can make similar precursors' binding differ by over 2 eV. The precursor's carbon has no sink in the model's main runs, so any that stays shuts the face, and limits the growth by assumption. A lack of deposition by the precursor alone, or a window's upper end, is therefore no sign that it's stable. In the other limit, if its carbon can also become graphite with no barrier, which may be too easy, the precursor alone first goes on depositing at 50 °C in rev-vdW-DF2. Only bare C atoms and chains become graphite, so any other fragments can jam the face, and delay that by over 100 K. Growth counts as self-limited at 200 to 300 and 475 to 650 °C in rev-vdW-DF2; 200 and 375 to 650 °C in r²SCAN+rVV10; 225 to 375 and 575 to 650 °C in optB88-vdW, though it's unlimited at a lower temperature. Only thresholds tell the two apart, so it may still rise in step with the dose. ", "rev-vdW-DF2": 323.0, "r²SCAN+rVV10": 323.0, "optB88-vdW": 323.0}, {"member": "Cu(hfac)(vtms)", "note": "How much of it would form wasn't calculated. The precursor's carbon has no sink in the model's main runs, so any that stays shuts the face, and limits the growth by assumption. A lack of deposition by the precursor alone, or a window's upper end, is therefore no sign that it's stable. In the other limit, if its carbon can also become graphite with no barrier, which may be too easy, the precursor alone still stops up to 650 °C in rev-vdW-DF2. Other residues, or fragments that don't reach bare C, can still shut the face, so that is no sign of stability either. At 575 °C in rev-vdW-DF2; 650 °C in optB88-vdW the cycles don't settle, but swing, and their mean is given. Such swings need the model's uniform layer, and may not be real."}, {"member": "Cu(hfac)2", "note": "How much of it would form wasn't calculated. As the precursor lands, a ligand already lets go of much of its hold on the metal, so its binding includes that, and its first barriers aren't those of the whole molecule. Whether a search finds such a form is partly chance, and can make similar precursors' binding differ by over 2 eV. The precursor's carbon has no sink in the model's main runs, so any that stays shuts the face, and limits the growth by assumption. A lack of deposition by the precursor alone, or a window's upper end, is therefore no sign that it's stable. In the other limit, if its carbon can also become graphite with no barrier, which may be too easy, the precursor alone still stops up to 650 °C in rev-vdW-DF2. Other residues, or fragments that don't reach bare C, can still shut the face, so that is no sign of stability either.", "r²SCAN+rVV10": 748.0}, {"member": "[Cu(Me-amd)]2", "note": "As the precursor lands, a ligand already lets go of much of its hold on the metal, so its binding includes that, and its first barriers aren't those of the whole molecule. Whether a search finds such a form is partly chance, and can make similar precursors' binding differ by over 2 eV. The precursor's carbon has no sink in the model's main runs, so any that stays shuts the face, and limits the growth by assumption. A lack of deposition by the precursor alone, or a window's upper end, is therefore no sign that it's stable. In the other limit, if its carbon can also become graphite with no barrier, which may be too easy, the precursor alone first goes on depositing at 125 °C in rev-vdW-DF2. Only bare C atoms and chains become graphite, so any other fragments can jam the face, and delay that by over 100 K.", "rev-vdW-DF2": 398.0, "r²SCAN+rVV10": 348.0, "optB88-vdW": 373.0, "RPBE": 698.0}, {"member": "[Cu(iPr-amd)]2", "note": "Perhaps lower in rev-vdW-DF2 and optB88-vdW. How much of it would form wasn't calculated. As the precursor lands, a ligand already lets go of much of its hold on the metal, so its binding includes that, and its first barriers aren't those of the whole molecule. Whether a search finds such a form is partly chance, and can make similar precursors' binding differ by over 2 eV. The precursor's carbon has no sink in the model's main runs, so any that stays shuts the face, and limits the growth by assumption. A lack of deposition by the precursor alone, or a window's upper end, is therefore no sign that it's stable. In the other limit, if its carbon can also become graphite with no barrier, which may be too easy, the precursor alone first goes on depositing at 50 °C in rev-vdW-DF2. Only bare C atoms and chains become graphite, so any other fragments can jam the face, and delay that by over 100 K.", "rev-vdW-DF2": 323.0, "r²SCAN+rVV10": 373.0, "optB88-vdW": 323.0}, {"member": "[CuCl]3", "note": "With shared crowding, 748 K. For this halide the functionals may err downhill. rev-vdW-DF2's enthalpy of 1/4 [CuCl]4(g) → Cu(s) + 1/2 Cl2(g) at 25 °C is 0.72 eV, 28% under ωB97M-V's 1.00 (which uses the metal's measured sublimation), and optB88-vdW's is near it. So their growth, above all by the precursor alone, may be false or begin too cold. In rev-vdW-DF2 CuCl's dose is over 10,000 times its vapour pressure at 50 °C, so it would probably just condense there. The model doesn't let it, so any growth there may be false. Growth counts as self-limited at 475 to 575 °C in rev-vdW-DF2, though it's unlimited at a lower temperature. Only thresholds tell the two apart, so it may still rise in step with the dose.", "optB88-vdW": 748.0}, {"member": "[CuI]3", "note": "For this halide the functionals may err downhill. rev-vdW-DF2's enthalpy of 1/4 [CuI]4(g) → Cu(s) + 1/2 I2(g) at 25 °C is 0.16 eV, 62% under ωB97M-V's 0.42 (which uses the metal's measured sublimation), and optB88-vdW's is near it. So their growth, above all by the precursor alone, may be false or begin too cold. In rev-vdW-DF2 CuI's dose is over 10,000 times its vapour pressure at 50 to 175 °C, so it would probably just condense there. The model doesn't let it, so any growth there may be false.", "rev-vdW-DF2": 573.0, "optB88-vdW": 573.0, "RPBE": 548.0}]}, {"quantity": "the lowest temperature at which the precursor by itself goes on depositing its metal, or a carbide, nitride, oxide or phosphide of it, in K", "methods_and_checks": ["Our own mean-field simulations of thermal ALD on one face of the film, every 25 °C from 50 to 650 °C, with rate constants from plane-wave DFT: rev-vdW-DF2's structures and vibrations, and each functional's single points. Doses are 10 Pa of the precursor for 2 s and 100 Pa of each co-reactant for 10 s. optB88-vdW is close kin to rev-vdW-DF2, and RPBE has no dispersion, which can give a molecule a false barrier to landing. The model has only the film's own surface and buries free carbon only where a quantity says so, so it can miss the decomposition that ends a real window. It assumes that by-products never return, so that an uphill cycle can run, that a dose of Si or B limits itself, and that just one layer of a compound film can react in a cycle, and mixes freely. It also assumes that H and a co-reactant's own species don't crowd the precursor's, though in DFT's layers they do. Many windows rest on that, so a note gives rev-vdW-DF2's value with shared crowding where it differs. Each cycle has its own list of steps, whose choice can change a carbon-bearing precursor's growth hundreds of times, and decide whether there is any. A full layer can jam, since a step's products need their whole size in it, which can give a false lack of growth. Growth can be very sensitive to those sizes: making one residue 7% smaller cut one cycle's a hundredfold, and giving fragments that differ only in H their own sizes, in place of one, moved some onsets by over 200 K, in several functionals alike. Growth counts as the film's where it's near its composition, the precursor doesn't go on depositing with its residues, and no one foreign solid stays favoured, with over one atom a nm² of its foreign elements on the face, through all the doses (in unlimited growth, the precursor's) of the last cycle, or of most of the last ones where they swing. One usually is after some dose, so a real film may be impure. Growth doesn't count as self-limited where a longer dose of the precursor, or of a co-reactant with Al or Zn, was found to raise the deposit steeply, to several layers. All four functionals put every checked deposition from a halide, a carbonyl or RuO4 too far uphill, by about half of its enthalpy's mean size, so a lack of growth, or etching, may be false even where they agree. This model missed our pass mark against published processes (70% of each outcome right, and temperatures within 50 K, better than guessing their median and 75% in order). So did an earlier version, whose cases guided its changes. It ran at its own doses, on flat faces, and is fitted to no case, but wasn't built blind to any. Growth counted, self-limited or not, at any temperature that the paper tried, unless one foreign solid stayed favoured. The figures are rev-vdW-DF2's. Its new cases are too few for a pass. Of 6 processes that grew the metal, it grew it in 3, but all of those are just old cases with one more dose. In 6 that grew an oxide or a nitride, it grew no metal, but nothing else either. For 7 precursors, its temperatures of decomposition were a mean 219 K from the published ones (42% of the absolute temperature; +162 K with its sign), or 120 K (23%; +40 K) if their carbon can become graphite, against 85 K for guessing their median. Many of the published ones are only upper bounds, and one is disputed. On the old cases, which are no test of the changes, it grew the metal in 19 of the 24 that did (RPBE in 4, and rev-vdW-DF2 in 2 if every adsorbate crowds every other), and wrongly in 3 of the 11 that didn't. It was off by 78 K (16%; +58 K) in 18 lowest reported temperatures of growth, against 47 K for guessing, and by 267 K (50%; +255 K) in 8 of decomposition, or 126 K (24%; +37 K) with graphite, against 86 K. Temperatures outside 50 to 650 °C count as those ends, and without graphite 9 of the 15 precursors didn't decompose below 650 °C. Most of the processes that grew the metal burn the ligands of Ru, Rh or Ir, and none confirms the model's growth from a chloride, or of a silicide or an aluminide. The model also missed our pass mark on published processes for Co, Cu, Ni, Pt, W and four nitrides, with no silicide or aluminide among them. They were listed beforehand, but the model was then changed after runs on closely related cycles, and a few weren't calculated. In rev-vdW-DF2 it grew the metal in 13 of 15 that did (7 if every adsorbate crowds every other, and 4 in RPBE), though two of those were only a Cu precursor's own decomposition. The count stayed at 13 until more of nitrogen's steps were added, which made it 14, but that came after these results had been seen, so the gain is no test. It grew the metal in just 2 of 12 more that had been set aside as poorer tests. It grew a conducting nitride in 2 of 10 that did, and only from 450 °C. Of 28 that gave an oxide, another nitride or nothing, it wrongly grew the conductor in 11 (4 with that crowding), and nothing in 14. With O₂ or O₃ as the only co-reactant, all 12 processes of Co, Cu, Ni and W really gave oxides, but it gave the metal in 7. It was off by a mean 122 K (23% of the absolute temperature; +89 K with its sign) in 11 lowest reported temperatures of growth, most of all on the nitrides, against 79 K for guessing their median. In 11 temperatures of decomposition, many only bounds and none on Cu or Ni, it was off by 264 K (51%; +264 K), or 135 K (26%; +84 K) with graphite, against 66 K. Those figures count as 650 °C the 2 that didn't grow below that, and the 7 that didn't decompose (1 with graphite)."], "members": [{"member": "Cu(P(CH3)3)(acac)", "note": "No temperature can be given in RPBE. Perhaps lower in rev-vdW-DF2, r²SCAN+rVV10 and optB88-vdW. At 500 °C in rev-vdW-DF2 the deposit rises in step with the precursor's dose, though the precursor alone deposits almost nothing. That run has only the shared steps, and may crowd the precursor's own O, N or Si differently, so either result may be false. The precursor's carbon has no sink in the model's main runs, so any that stays shuts the face, and limits the growth by assumption. A lack of deposition by the precursor alone, or a window's upper end, is therefore no sign that it's stable. In the other limit, if its carbon can also become graphite with no barrier, which may be too easy, the precursor alone first goes on depositing at 50 °C in rev-vdW-DF2. Only bare C atoms and chains become graphite, so any other fragments can jam the face, and delay that by over 100 K.", "rev-vdW-DF2": 323.0, "r²SCAN+rVV10": 323.0, "optB88-vdW": 323.0}, {"member": "Cu(P(CH3)3)Cp", "note": "No temperature can be given in rev-vdW-DF2, r²SCAN+rVV10, optB88-vdW and RPBE. As the precursor lands, a ligand already lets go of much of its hold on the metal, so its binding includes that, and its first barriers aren't those of the whole molecule. Whether a search finds such a form is partly chance, and can make similar precursors' binding differ by over 2 eV. The precursor's carbon has no sink in the model's main runs, so any that stays shuts the face, and limits the growth by assumption. A lack of deposition by the precursor alone, or a window's upper end, is therefore no sign that it's stable. In the other limit, if its carbon can also become graphite with no barrier, which may be too easy, the precursor alone first goes on depositing at 400 °C in rev-vdW-DF2. Only bare C atoms and chains become graphite, so any other fragments can jam the face, and delay that by over 100 K."}, {"member": "Cu(acac)2", "note": "No temperature can be given in RPBE. With shared crowding, none. At 500 to 525 °C in rev-vdW-DF2; 525 °C in optB88-vdW the deposit rises in step with the precursor's dose, though the precursor alone deposits almost nothing. That run has only the shared steps, and may crowd the precursor's own O, N or Si differently, so either result may be false. As the precursor lands, a ligand already lets go of much of its hold on the metal, so its binding includes that, and its first barriers aren't those of the whole molecule. Whether a search finds such a form is partly chance, and can make similar precursors' binding differ by over 2 eV. The precursor's carbon has no sink in the model's main runs, so any that stays shuts the face, and limits the growth by assumption. A lack of deposition by the precursor alone, or a window's upper end, is therefore no sign that it's stable. In the other limit, if its carbon can also become graphite with no barrier, which may be too easy, the precursor alone first goes on depositing at 450 °C in rev-vdW-DF2. Only bare C atoms and chains become graphite, so any other fragments can jam the face, and delay that by over 100 K."}, {"member": "Cu(dmap)2", "note": "No temperature can be given in RPBE. Perhaps lower in rev-vdW-DF2, r²SCAN+rVV10 and optB88-vdW. Published ALD with this precursor runs at 80 to 175 °C, so any deposition by itself there, and the unlimited growth that follows from it, are probably false. As the precursor lands, a ligand already lets go of much of its hold on the metal, so its binding includes that, and its first barriers aren't those of the whole molecule. Whether a search finds such a form is partly chance, and can make similar precursors' binding differ by over 2 eV. The precursor's carbon has no sink in the model's main runs, so any that stays shuts the face, and limits the growth by assumption. A lack of deposition by the precursor alone, or a window's upper end, is therefore no sign that it's stable. In the other limit, if its carbon can also become graphite with no barrier, which may be too easy, the precursor alone first goes on depositing at 50 °C in rev-vdW-DF2. Only bare C atoms and chains become graphite, so any other fragments can jam the face, and delay that by over 100 K.", "rev-vdW-DF2": 323.0, "r²SCAN+rVV10": 323.0, "optB88-vdW": 323.0}, {"member": "Cu(hfac)(cod)", "note": "No temperature can be given in RPBE. Perhaps lower in rev-vdW-DF2, r²SCAN+rVV10 and optB88-vdW. As the precursor lands, a ligand already lets go of much of its hold on the metal, so its binding includes that, and its first barriers aren't those of the whole molecule. Whether a search finds such a form is partly chance, and can make similar precursors' binding differ by over 2 eV. The precursor's carbon has no sink in the model's main runs, so any that stays shuts the face, and limits the growth by assumption. A lack of deposition by the precursor alone, or a window's upper end, is therefore no sign that it's stable. In the other limit, if its carbon can also become graphite with no barrier, which may be too easy, the precursor alone first goes on depositing at 50 °C in rev-vdW-DF2. Only bare C atoms and chains become graphite, so any other fragments can jam the face, and delay that by over 100 K.", "rev-vdW-DF2": 323.0, "r²SCAN+rVV10": 323.0, "optB88-vdW": 323.0}, {"member": "Cu(hfac)(vtms)", "note": "No temperature can be given in rev-vdW-DF2, r²SCAN+rVV10, optB88-vdW and RPBE. The precursor's carbon has no sink in the model's main runs, so any that stays shuts the face, and limits the growth by assumption. A lack of deposition by the precursor alone, or a window's upper end, is therefore no sign that it's stable. In the other limit, if its carbon can also become graphite with no barrier, which may be too easy, the precursor alone still stops up to 650 °C in rev-vdW-DF2. Other residues, or fragments that don't reach bare C, can still shut the face, so that is no sign of stability either."}, {"member": "Cu(hfac)2", "note": "No temperature can be given in rev-vdW-DF2, r²SCAN+rVV10, optB88-vdW and RPBE. As the precursor lands, a ligand already lets go of much of its hold on the metal, so its binding includes that, and its first barriers aren't those of the whole molecule. Whether a search finds such a form is partly chance, and can make similar precursors' binding differ by over 2 eV. The precursor's carbon has no sink in the model's main runs, so any that stays shuts the face, and limits the growth by assumption. A lack of deposition by the precursor alone, or a window's upper end, is therefore no sign that it's stable. In the other limit, if its carbon can also become graphite with no barrier, which may be too easy, the precursor alone still stops up to 650 °C in rev-vdW-DF2. Other residues, or fragments that don't reach bare C, can still shut the face, so that is no sign of stability either."}, {"member": "[Cu(Me-amd)]2", "note": "As the precursor lands, a ligand already lets go of much of its hold on the metal, so its binding includes that, and its first barriers aren't those of the whole molecule. Whether a search finds such a form is partly chance, and can make similar precursors' binding differ by over 2 eV. The precursor's carbon has no sink in the model's main runs, so any that stays shuts the face, and limits the growth by assumption. A lack of deposition by the precursor alone, or a window's upper end, is therefore no sign that it's stable. In the other limit, if its carbon can also become graphite with no barrier, which may be too easy, the precursor alone first goes on depositing at 125 °C in rev-vdW-DF2. Only bare C atoms and chains become graphite, so any other fragments can jam the face, and delay that by over 100 K.", "rev-vdW-DF2": 398.0, "r²SCAN+rVV10": 348.0, "optB88-vdW": 398.0, "RPBE": 698.0}, {"member": "[Cu(iPr-amd)]2", "note": "No temperature can be given in RPBE. Perhaps lower in rev-vdW-DF2, r²SCAN+rVV10 and optB88-vdW. As the precursor lands, a ligand already lets go of much of its hold on the metal, so its binding includes that, and its first barriers aren't those of the whole molecule. Whether a search finds such a form is partly chance, and can make similar precursors' binding differ by over 2 eV. The precursor's carbon has no sink in the model's main runs, so any that stays shuts the face, and limits the growth by assumption. A lack of deposition by the precursor alone, or a window's upper end, is therefore no sign that it's stable. In the other limit, if its carbon can also become graphite with no barrier, which may be too easy, the precursor alone first goes on depositing at 50 °C in rev-vdW-DF2. Only bare C atoms and chains become graphite, so any other fragments can jam the face, and delay that by over 100 K.", "rev-vdW-DF2": 323.0, "r²SCAN+rVV10": 323.0, "optB88-vdW": 323.0}, {"member": "[CuCl]3", "note": "For this halide the functionals may err downhill. rev-vdW-DF2's enthalpy of 1/4 [CuCl]4(g) → Cu(s) + 1/2 Cl2(g) at 25 °C is 0.72 eV, 28% under ωB97M-V's 1.00 (which uses the metal's measured sublimation), and optB88-vdW's is near it. So their growth, above all by the precursor alone, may be false or begin too cold. In rev-vdW-DF2 CuCl's dose is over 10,000 times its vapour pressure at 50 °C, so it would probably just condense there. The model doesn't let it, so any growth there may be false.", "rev-vdW-DF2": 773.0, "r²SCAN+rVV10": 798.0, "optB88-vdW": 798.0}, {"member": "[CuI]3", "note": "For this halide the functionals may err downhill. rev-vdW-DF2's enthalpy of 1/4 [CuI]4(g) → Cu(s) + 1/2 I2(g) at 25 °C is 0.16 eV, 62% under ωB97M-V's 0.42 (which uses the metal's measured sublimation), and optB88-vdW's is near it. So their growth, above all by the precursor alone, may be false or begin too cold. In rev-vdW-DF2 CuI's dose is over 10,000 times its vapour pressure at 50 to 175 °C, so it would probably just condense there. The model doesn't let it, so any growth there may be false.", "rev-vdW-DF2": 598.0, "r²SCAN+rVV10": 673.0, "optB88-vdW": 598.0, "RPBE": 548.0}]}, {"quantity": "the lowest temperature at which one dose of the precursor by itself leaves a C atom a nm² in broken ligands, in K", "methods_and_checks": ["Our own mean-field simulations of thermal ALD on one face of the film, every 25 °C from 50 to 650 °C, with rate constants from plane-wave DFT: rev-vdW-DF2's structures and vibrations, and each functional's single points. Doses are 10 Pa of the precursor for 2 s and 100 Pa of each co-reactant for 10 s. optB88-vdW is close kin to rev-vdW-DF2, and RPBE has no dispersion, which can give a molecule a false barrier to landing. The model has only the film's own surface and buries free carbon only where a quantity says so, so it can miss the decomposition that ends a real window. It assumes that by-products never return, so that an uphill cycle can run, that a dose of Si or B limits itself, and that just one layer of a compound film can react in a cycle, and mixes freely. It also assumes that H and a co-reactant's own species don't crowd the precursor's, though in DFT's layers they do. Many windows rest on that, so a note gives rev-vdW-DF2's value with shared crowding where it differs. Each cycle has its own list of steps, whose choice can change a carbon-bearing precursor's growth hundreds of times, and decide whether there is any. A full layer can jam, since a step's products need their whole size in it, which can give a false lack of growth. Growth can be very sensitive to those sizes: making one residue 7% smaller cut one cycle's a hundredfold, and giving fragments that differ only in H their own sizes, in place of one, moved some onsets by over 200 K, in several functionals alike. Growth counts as the film's where it's near its composition, the precursor doesn't go on depositing with its residues, and no one foreign solid stays favoured, with over one atom a nm² of its foreign elements on the face, through all the doses (in unlimited growth, the precursor's) of the last cycle, or of most of the last ones where they swing. One usually is after some dose, so a real film may be impure. Growth doesn't count as self-limited where a longer dose of the precursor, or of a co-reactant with Al or Zn, was found to raise the deposit steeply, to several layers. All four functionals put every checked deposition from a halide, a carbonyl or RuO4 too far uphill, by about half of its enthalpy's mean size, so a lack of growth, or etching, may be false even where they agree. This model missed our pass mark against published processes (70% of each outcome right, and temperatures within 50 K, better than guessing their median and 75% in order). So did an earlier version, whose cases guided its changes. It ran at its own doses, on flat faces, and is fitted to no case, but wasn't built blind to any. Growth counted, self-limited or not, at any temperature that the paper tried, unless one foreign solid stayed favoured. The figures are rev-vdW-DF2's. Its new cases are too few for a pass. Of 6 processes that grew the metal, it grew it in 3, but all of those are just old cases with one more dose. In 6 that grew an oxide or a nitride, it grew no metal, but nothing else either. For 7 precursors, its temperatures of decomposition were a mean 219 K from the published ones (42% of the absolute temperature; +162 K with its sign), or 120 K (23%; +40 K) if their carbon can become graphite, against 85 K for guessing their median. Many of the published ones are only upper bounds, and one is disputed. On the old cases, which are no test of the changes, it grew the metal in 19 of the 24 that did (RPBE in 4, and rev-vdW-DF2 in 2 if every adsorbate crowds every other), and wrongly in 3 of the 11 that didn't. It was off by 78 K (16%; +58 K) in 18 lowest reported temperatures of growth, against 47 K for guessing, and by 267 K (50%; +255 K) in 8 of decomposition, or 126 K (24%; +37 K) with graphite, against 86 K. Temperatures outside 50 to 650 °C count as those ends, and without graphite 9 of the 15 precursors didn't decompose below 650 °C. Most of the processes that grew the metal burn the ligands of Ru, Rh or Ir, and none confirms the model's growth from a chloride, or of a silicide or an aluminide. The model also missed our pass mark on published processes for Co, Cu, Ni, Pt, W and four nitrides, with no silicide or aluminide among them. They were listed beforehand, but the model was then changed after runs on closely related cycles, and a few weren't calculated. In rev-vdW-DF2 it grew the metal in 13 of 15 that did (7 if every adsorbate crowds every other, and 4 in RPBE), though two of those were only a Cu precursor's own decomposition. The count stayed at 13 until more of nitrogen's steps were added, which made it 14, but that came after these results had been seen, so the gain is no test. It grew the metal in just 2 of 12 more that had been set aside as poorer tests. It grew a conducting nitride in 2 of 10 that did, and only from 450 °C. Of 28 that gave an oxide, another nitride or nothing, it wrongly grew the conductor in 11 (4 with that crowding), and nothing in 14. With O₂ or O₃ as the only co-reactant, all 12 processes of Co, Cu, Ni and W really gave oxides, but it gave the metal in 7. It was off by a mean 122 K (23% of the absolute temperature; +89 K with its sign) in 11 lowest reported temperatures of growth, most of all on the nitrides, against 79 K for guessing their median. In 11 temperatures of decomposition, many only bounds and none on Cu or Ni, it was off by 264 K (51%; +264 K), or 135 K (26%; +84 K) with graphite, against 66 K. Those figures count as 650 °C the 2 that didn't grow below that, and the 7 that didn't decompose (1 with graphite)."], "members": [{"member": "Cu(P(CH3)3)(acac)", "note": "Perhaps lower in r²SCAN+rVV10. At 500 °C in rev-vdW-DF2 the deposit rises in step with the precursor's dose, though the precursor alone deposits almost nothing. That run has only the shared steps, and may crowd the precursor's own O, N or Si differently, so either result may be false. The precursor's carbon has no sink in the model's main runs, so any that stays shuts the face, and limits the growth by assumption. A lack of deposition by the precursor alone, or a window's upper end, is therefore no sign that it's stable. In the other limit, if its carbon can also become graphite with no barrier, which may be too easy, the precursor alone first goes on depositing at 50 °C in rev-vdW-DF2. Only bare C atoms and chains become graphite, so any other fragments can jam the face, and delay that by over 100 K.", "rev-vdW-DF2": 398.0, "r²SCAN+rVV10": 323.0, "optB88-vdW": 448.0}, {"member": "Cu(P(CH3)3)Cp", "note": "With shared crowding, 623 K. As the precursor lands, a ligand already lets go of much of its hold on the metal, so its binding includes that, and its first barriers aren't those of the whole molecule. Whether a search finds such a form is partly chance, and can make similar precursors' binding differ by over 2 eV. The precursor's carbon has no sink in the model's main runs, so any that stays shuts the face, and limits the growth by assumption. A lack of deposition by the precursor alone, or a window's upper end, is therefore no sign that it's stable. In the other limit, if its carbon can also become graphite with no barrier, which may be too easy, the precursor alone first goes on depositing at 400 °C in rev-vdW-DF2. Only bare C atoms and chains become graphite, so any other fragments can jam the face, and delay that by over 100 K.", "rev-vdW-DF2": 598.0, "r²SCAN+rVV10": 598.0, "optB88-vdW": 623.0}, {"member": "Cu(acac)2", "note": "Perhaps lower in r²SCAN+rVV10. At 500 to 525 °C in rev-vdW-DF2; 525 °C in optB88-vdW the deposit rises in step with the precursor's dose, though the precursor alone deposits almost nothing. That run has only the shared steps, and may crowd the precursor's own O, N or Si differently, so either result may be false. As the precursor lands, a ligand already lets go of much of its hold on the metal, so its binding includes that, and its first barriers aren't those of the whole molecule. Whether a search finds such a form is partly chance, and can make similar precursors' binding differ by over 2 eV. The precursor's carbon has no sink in the model's main runs, so any that stays shuts the face, and limits the growth by assumption. A lack of deposition by the precursor alone, or a window's upper end, is therefore no sign that it's stable. In the other limit, if its carbon can also become graphite with no barrier, which may be too easy, the precursor alone first goes on depositing at 450 °C in rev-vdW-DF2. Only bare C atoms and chains become graphite, so any other fragments can jam the face, and delay that by over 100 K.", "rev-vdW-DF2": 398.0, "r²SCAN+rVV10": 323.0, "optB88-vdW": 448.0}, {"member": "Cu(dmap)2", "note": "Published ALD with this precursor runs at 80 to 175 °C, so any deposition by itself there, and the unlimited growth that follows from it, are probably false. As the precursor lands, a ligand already lets go of much of its hold on the metal, so its binding includes that, and its first barriers aren't those of the whole molecule. Whether a search finds such a form is partly chance, and can make similar precursors' binding differ by over 2 eV. The precursor's carbon has no sink in the model's main runs, so any that stays shuts the face, and limits the growth by assumption. A lack of deposition by the precursor alone, or a window's upper end, is therefore no sign that it's stable. In the other limit, if its carbon can also become graphite with no barrier, which may be too easy, the precursor alone first goes on depositing at 50 °C in rev-vdW-DF2. Only bare C atoms and chains become graphite, so any other fragments can jam the face, and delay that by over 100 K.", "r²SCAN+rVV10": 698.0}, {"member": "Cu(hfac)(cod)", "note": "As the precursor lands, a ligand already lets go of much of its hold on the metal, so its binding includes that, and its first barriers aren't those of the whole molecule. Whether a search finds such a form is partly chance, and can make similar precursors' binding differ by over 2 eV. The precursor's carbon has no sink in the model's main runs, so any that stays shuts the face, and limits the growth by assumption. A lack of deposition by the precursor alone, or a window's upper end, is therefore no sign that it's stable. In the other limit, if its carbon can also become graphite with no barrier, which may be too easy, the precursor alone first goes on depositing at 50 °C in rev-vdW-DF2. Only bare C atoms and chains become graphite, so any other fragments can jam the face, and delay that by over 100 K.", "rev-vdW-DF2": 373.0, "r²SCAN+rVV10": 348.0, "optB88-vdW": 398.0}, {"member": "Cu(hfac)(vtms)", "note": "The precursor's carbon has no sink in the model's main runs, so any that stays shuts the face, and limits the growth by assumption. A lack of deposition by the precursor alone, or a window's upper end, is therefore no sign that it's stable. In the other limit, if its carbon can also become graphite with no barrier, which may be too easy, the precursor alone still stops up to 650 °C in rev-vdW-DF2. Other residues, or fragments that don't reach bare C, can still shut the face, so that is no sign of stability either.", "rev-vdW-DF2": 373.0, "r²SCAN+rVV10": 348.0, "optB88-vdW": 398.0}, {"member": "Cu(hfac)2", "note": "As the precursor lands, a ligand already lets go of much of its hold on the metal, so its binding includes that, and its first barriers aren't those of the whole molecule. Whether a search finds such a form is partly chance, and can make similar precursors' binding differ by over 2 eV. The precursor's carbon has no sink in the model's main runs, so any that stays shuts the face, and limits the growth by assumption. A lack of deposition by the precursor alone, or a window's upper end, is therefore no sign that it's stable. In the other limit, if its carbon can also become graphite with no barrier, which may be too easy, the precursor alone still stops up to 650 °C in rev-vdW-DF2. Other residues, or fragments that don't reach bare C, can still shut the face, so that is no sign of stability either.", "rev-vdW-DF2": 373.0, "r²SCAN+rVV10": 373.0, "optB88-vdW": 398.0}, {"member": "[Cu(Me-amd)]2", "note": "As the precursor lands, a ligand already lets go of much of its hold on the metal, so its binding includes that, and its first barriers aren't those of the whole molecule. Whether a search finds such a form is partly chance, and can make similar precursors' binding differ by over 2 eV. The precursor's carbon has no sink in the model's main runs, so any that stays shuts the face, and limits the growth by assumption. A lack of deposition by the precursor alone, or a window's upper end, is therefore no sign that it's stable. In the other limit, if its carbon can also become graphite with no barrier, which may be too easy, the precursor alone first goes on depositing at 125 °C in rev-vdW-DF2. Only bare C atoms and chains become graphite, so any other fragments can jam the face, and delay that by over 100 K.", "rev-vdW-DF2": 398.0, "r²SCAN+rVV10": 423.0, "optB88-vdW": 698.0}, {"member": "[Cu(iPr-amd)]2", "note": "Perhaps lower in rev-vdW-DF2 and r²SCAN+rVV10. As the precursor lands, a ligand already lets go of much of its hold on the metal, so its binding includes that, and its first barriers aren't those of the whole molecule. Whether a search finds such a form is partly chance, and can make similar precursors' binding differ by over 2 eV. The precursor's carbon has no sink in the model's main runs, so any that stays shuts the face, and limits the growth by assumption. A lack of deposition by the precursor alone, or a window's upper end, is therefore no sign that it's stable. In the other limit, if its carbon can also become graphite with no barrier, which may be too easy, the precursor alone first goes on depositing at 50 °C in rev-vdW-DF2. Only bare C atoms and chains become graphite, so any other fragments can jam the face, and delay that by over 100 K.", "rev-vdW-DF2": 323.0, "r²SCAN+rVV10": 323.0, "optB88-vdW": 348.0}]}, {"quantity": "the lowest temperature at which the precursor by itself goes on depositing if its carbon can also become graphite with no barrier, in K", "methods_and_checks": ["Our own mean-field simulations of thermal ALD on one face of the film, every 25 °C from 50 to 650 °C, with rate constants from plane-wave DFT: rev-vdW-DF2's structures and vibrations, and each functional's single points. Doses are 10 Pa of the precursor for 2 s and 100 Pa of each co-reactant for 10 s. optB88-vdW is close kin to rev-vdW-DF2, and RPBE has no dispersion, which can give a molecule a false barrier to landing. The model has only the film's own surface and buries free carbon only where a quantity says so, so it can miss the decomposition that ends a real window. It assumes that by-products never return, so that an uphill cycle can run, that a dose of Si or B limits itself, and that just one layer of a compound film can react in a cycle, and mixes freely. It also assumes that H and a co-reactant's own species don't crowd the precursor's, though in DFT's layers they do. Many windows rest on that, so a note gives rev-vdW-DF2's value with shared crowding where it differs. Each cycle has its own list of steps, whose choice can change a carbon-bearing precursor's growth hundreds of times, and decide whether there is any. A full layer can jam, since a step's products need their whole size in it, which can give a false lack of growth. Growth can be very sensitive to those sizes: making one residue 7% smaller cut one cycle's a hundredfold, and giving fragments that differ only in H their own sizes, in place of one, moved some onsets by over 200 K, in several functionals alike. Growth counts as the film's where it's near its composition, the precursor doesn't go on depositing with its residues, and no one foreign solid stays favoured, with over one atom a nm² of its foreign elements on the face, through all the doses (in unlimited growth, the precursor's) of the last cycle, or of most of the last ones where they swing. One usually is after some dose, so a real film may be impure. Growth doesn't count as self-limited where a longer dose of the precursor, or of a co-reactant with Al or Zn, was found to raise the deposit steeply, to several layers. All four functionals put every checked deposition from a halide, a carbonyl or RuO4 too far uphill, by about half of its enthalpy's mean size, so a lack of growth, or etching, may be false even where they agree. This model missed our pass mark against published processes (70% of each outcome right, and temperatures within 50 K, better than guessing their median and 75% in order). So did an earlier version, whose cases guided its changes. It ran at its own doses, on flat faces, and is fitted to no case, but wasn't built blind to any. Growth counted, self-limited or not, at any temperature that the paper tried, unless one foreign solid stayed favoured. The figures are rev-vdW-DF2's. Its new cases are too few for a pass. Of 6 processes that grew the metal, it grew it in 3, but all of those are just old cases with one more dose. In 6 that grew an oxide or a nitride, it grew no metal, but nothing else either. For 7 precursors, its temperatures of decomposition were a mean 219 K from the published ones (42% of the absolute temperature; +162 K with its sign), or 120 K (23%; +40 K) if their carbon can become graphite, against 85 K for guessing their median. Many of the published ones are only upper bounds, and one is disputed. On the old cases, which are no test of the changes, it grew the metal in 19 of the 24 that did (RPBE in 4, and rev-vdW-DF2 in 2 if every adsorbate crowds every other), and wrongly in 3 of the 11 that didn't. It was off by 78 K (16%; +58 K) in 18 lowest reported temperatures of growth, against 47 K for guessing, and by 267 K (50%; +255 K) in 8 of decomposition, or 126 K (24%; +37 K) with graphite, against 86 K. Temperatures outside 50 to 650 °C count as those ends, and without graphite 9 of the 15 precursors didn't decompose below 650 °C. Most of the processes that grew the metal burn the ligands of Ru, Rh or Ir, and none confirms the model's growth from a chloride, or of a silicide or an aluminide. The model also missed our pass mark on published processes for Co, Cu, Ni, Pt, W and four nitrides, with no silicide or aluminide among them. They were listed beforehand, but the model was then changed after runs on closely related cycles, and a few weren't calculated. In rev-vdW-DF2 it grew the metal in 13 of 15 that did (7 if every adsorbate crowds every other, and 4 in RPBE), though two of those were only a Cu precursor's own decomposition. The count stayed at 13 until more of nitrogen's steps were added, which made it 14, but that came after these results had been seen, so the gain is no test. It grew the metal in just 2 of 12 more that had been set aside as poorer tests. It grew a conducting nitride in 2 of 10 that did, and only from 450 °C. Of 28 that gave an oxide, another nitride or nothing, it wrongly grew the conductor in 11 (4 with that crowding), and nothing in 14. With O₂ or O₃ as the only co-reactant, all 12 processes of Co, Cu, Ni and W really gave oxides, but it gave the metal in 7. It was off by a mean 122 K (23% of the absolute temperature; +89 K with its sign) in 11 lowest reported temperatures of growth, most of all on the nitrides, against 79 K for guessing their median. In 11 temperatures of decomposition, many only bounds and none on Cu or Ni, it was off by 264 K (51%; +264 K), or 135 K (26%; +84 K) with graphite, against 66 K. Those figures count as 650 °C the 2 that didn't grow below that, and the 7 that didn't decompose (1 with graphite)."], "members": [{"member": "Cu(P(CH3)3)(acac)", "note": "No temperature can be given in RPBE. Perhaps lower in rev-vdW-DF2, r²SCAN+rVV10 and optB88-vdW. At 500 °C in rev-vdW-DF2 the deposit rises in step with the precursor's dose, though the precursor alone deposits almost nothing. That run has only the shared steps, and may crowd the precursor's own O, N or Si differently, so either result may be false. The precursor's carbon has no sink in the model's main runs, so any that stays shuts the face, and limits the growth by assumption. A lack of deposition by the precursor alone, or a window's upper end, is therefore no sign that it's stable. In the other limit, if its carbon can also become graphite with no barrier, which may be too easy, the precursor alone first goes on depositing at 50 °C in rev-vdW-DF2. Only bare C atoms and chains become graphite, so any other fragments can jam the face, and delay that by over 100 K.", "rev-vdW-DF2": 323.0, "r²SCAN+rVV10": 323.0, "optB88-vdW": 323.0}, {"member": "Cu(P(CH3)3)Cp", "note": "No temperature can be given in RPBE. With shared crowding, 698 K. As the precursor lands, a ligand already lets go of much of its hold on the metal, so its binding includes that, and its first barriers aren't those of the whole molecule. Whether a search finds such a form is partly chance, and can make similar precursors' binding differ by over 2 eV. The precursor's carbon has no sink in the model's main runs, so any that stays shuts the face, and limits the growth by assumption. A lack of deposition by the precursor alone, or a window's upper end, is therefore no sign that it's stable. In the other limit, if its carbon can also become graphite with no barrier, which may be too easy, the precursor alone first goes on depositing at 400 °C in rev-vdW-DF2. Only bare C atoms and chains become graphite, so any other fragments can jam the face, and delay that by over 100 K.", "rev-vdW-DF2": 673.0, "r²SCAN+rVV10": 673.0, "optB88-vdW": 673.0}, {"member": "Cu(acac)2", "note": "No temperature can be given in RPBE. With shared crowding, 748 K. At 500 to 525 °C in rev-vdW-DF2; 525 °C in optB88-vdW the deposit rises in step with the precursor's dose, though the precursor alone deposits almost nothing. That run has only the shared steps, and may crowd the precursor's own O, N or Si differently, so either result may be false. As the precursor lands, a ligand already lets go of much of its hold on the metal, so its binding includes that, and its first barriers aren't those of the whole molecule. Whether a search finds such a form is partly chance, and can make similar precursors' binding differ by over 2 eV. The precursor's carbon has no sink in the model's main runs, so any that stays shuts the face, and limits the growth by assumption. A lack of deposition by the precursor alone, or a window's upper end, is therefore no sign that it's stable. In the other limit, if its carbon can also become graphite with no barrier, which may be too easy, the precursor alone first goes on depositing at 450 °C in rev-vdW-DF2. Only bare C atoms and chains become graphite, so any other fragments can jam the face, and delay that by over 100 K."}, {"member": "Cu(dmap)2", "note": "No temperature can be given in RPBE. Perhaps lower in rev-vdW-DF2, r²SCAN+rVV10 and optB88-vdW. Published ALD with this precursor runs at 80 to 175 °C, so any deposition by itself there, and the unlimited growth that follows from it, are probably false. As the precursor lands, a ligand already lets go of much of its hold on the metal, so its binding includes that, and its first barriers aren't those of the whole molecule. Whether a search finds such a form is partly chance, and can make similar precursors' binding differ by over 2 eV. The precursor's carbon has no sink in the model's main runs, so any that stays shuts the face, and limits the growth by assumption. A lack of deposition by the precursor alone, or a window's upper end, is therefore no sign that it's stable. In the other limit, if its carbon can also become graphite with no barrier, which may be too easy, the precursor alone first goes on depositing at 50 °C in rev-vdW-DF2. Only bare C atoms and chains become graphite, so any other fragments can jam the face, and delay that by over 100 K.", "rev-vdW-DF2": 323.0, "r²SCAN+rVV10": 323.0, "optB88-vdW": 323.0}, {"member": "Cu(hfac)(cod)", "note": "No temperature can be given in RPBE. Perhaps lower in rev-vdW-DF2, r²SCAN+rVV10 and optB88-vdW. As the precursor lands, a ligand already lets go of much of its hold on the metal, so its binding includes that, and its first barriers aren't those of the whole molecule. Whether a search finds such a form is partly chance, and can make similar precursors' binding differ by over 2 eV. The precursor's carbon has no sink in the model's main runs, so any that stays shuts the face, and limits the growth by assumption. A lack of deposition by the precursor alone, or a window's upper end, is therefore no sign that it's stable. In the other limit, if its carbon can also become graphite with no barrier, which may be too easy, the precursor alone first goes on depositing at 50 °C in rev-vdW-DF2. Only bare C atoms and chains become graphite, so any other fragments can jam the face, and delay that by over 100 K.", "rev-vdW-DF2": 323.0, "r²SCAN+rVV10": 323.0, "optB88-vdW": 323.0}, {"member": "Cu(hfac)(vtms)", "note": "No temperature can be given in rev-vdW-DF2, r²SCAN+rVV10, optB88-vdW and RPBE. The precursor's carbon has no sink in the model's main runs, so any that stays shuts the face, and limits the growth by assumption. A lack of deposition by the precursor alone, or a window's upper end, is therefore no sign that it's stable. In the other limit, if its carbon can also become graphite with no barrier, which may be too easy, the precursor alone still stops up to 650 °C in rev-vdW-DF2. Other residues, or fragments that don't reach bare C, can still shut the face, so that is no sign of stability either."}, {"member": "Cu(hfac)2", "note": "No temperature can be given in rev-vdW-DF2, r²SCAN+rVV10, optB88-vdW and RPBE. As the precursor lands, a ligand already lets go of much of its hold on the metal, so its binding includes that, and its first barriers aren't those of the whole molecule. Whether a search finds such a form is partly chance, and can make similar precursors' binding differ by over 2 eV. The precursor's carbon has no sink in the model's main runs, so any that stays shuts the face, and limits the growth by assumption. A lack of deposition by the precursor alone, or a window's upper end, is therefore no sign that it's stable. In the other limit, if its carbon can also become graphite with no barrier, which may be too easy, the precursor alone still stops up to 650 °C in rev-vdW-DF2. Other residues, or fragments that don't reach bare C, can still shut the face, so that is no sign of stability either."}, {"member": "[Cu(Me-amd)]2", "note": "As the precursor lands, a ligand already lets go of much of its hold on the metal, so its binding includes that, and its first barriers aren't those of the whole molecule. Whether a search finds such a form is partly chance, and can make similar precursors' binding differ by over 2 eV. The precursor's carbon has no sink in the model's main runs, so any that stays shuts the face, and limits the growth by assumption. A lack of deposition by the precursor alone, or a window's upper end, is therefore no sign that it's stable. In the other limit, if its carbon can also become graphite with no barrier, which may be too easy, the precursor alone first goes on depositing at 125 °C in rev-vdW-DF2. Only bare C atoms and chains become graphite, so any other fragments can jam the face, and delay that by over 100 K.", "rev-vdW-DF2": 398.0, "r²SCAN+rVV10": 348.0, "optB88-vdW": 398.0, "RPBE": 698.0}, {"member": "[Cu(iPr-amd)]2", "note": "No temperature can be given in RPBE. Perhaps lower in rev-vdW-DF2, r²SCAN+rVV10 and optB88-vdW. As the precursor lands, a ligand already lets go of much of its hold on the metal, so its binding includes that, and its first barriers aren't those of the whole molecule. Whether a search finds such a form is partly chance, and can make similar precursors' binding differ by over 2 eV. The precursor's carbon has no sink in the model's main runs, so any that stays shuts the face, and limits the growth by assumption. A lack of deposition by the precursor alone, or a window's upper end, is therefore no sign that it's stable. In the other limit, if its carbon can also become graphite with no barrier, which may be too easy, the precursor alone first goes on depositing at 50 °C in rev-vdW-DF2. Only bare C atoms and chains become graphite, so any other fragments can jam the face, and delay that by over 100 K.", "rev-vdW-DF2": 323.0, "r²SCAN+rVV10": 323.0, "optB88-vdW": 323.0}]}, {"quantity": "the width of the film's window of self-limited growth up to 400 °C, in K (25 for each temperature in it)", "methods_and_checks": ["Our own mean-field simulations of thermal ALD on one face of the film, every 25 °C from 50 to 650 °C, with rate constants from plane-wave DFT: rev-vdW-DF2's structures and vibrations, and each functional's single points. Doses are 10 Pa of the precursor for 2 s and 100 Pa of each co-reactant for 10 s. optB88-vdW is close kin to rev-vdW-DF2, and RPBE has no dispersion, which can give a molecule a false barrier to landing. The model has only the film's own surface and buries free carbon only where a quantity says so, so it can miss the decomposition that ends a real window. It assumes that by-products never return, so that an uphill cycle can run, that a dose of Si or B limits itself, and that just one layer of a compound film can react in a cycle, and mixes freely. It also assumes that H and a co-reactant's own species don't crowd the precursor's, though in DFT's layers they do. Many windows rest on that, so a note gives rev-vdW-DF2's value with shared crowding where it differs. Each cycle has its own list of steps, whose choice can change a carbon-bearing precursor's growth hundreds of times, and decide whether there is any. A full layer can jam, since a step's products need their whole size in it, which can give a false lack of growth. Growth can be very sensitive to those sizes: making one residue 7% smaller cut one cycle's a hundredfold, and giving fragments that differ only in H their own sizes, in place of one, moved some onsets by over 200 K, in several functionals alike. Growth counts as the film's where it's near its composition, the precursor doesn't go on depositing with its residues, and no one foreign solid stays favoured, with over one atom a nm² of its foreign elements on the face, through all the doses (in unlimited growth, the precursor's) of the last cycle, or of most of the last ones where they swing. One usually is after some dose, so a real film may be impure. Growth doesn't count as self-limited where a longer dose of the precursor, or of a co-reactant with Al or Zn, was found to raise the deposit steeply, to several layers. All four functionals put every checked deposition from a halide, a carbonyl or RuO4 too far uphill, by about half of its enthalpy's mean size, so a lack of growth, or etching, may be false even where they agree. This model missed our pass mark against published processes (70% of each outcome right, and temperatures within 50 K, better than guessing their median and 75% in order). So did an earlier version, whose cases guided its changes. It ran at its own doses, on flat faces, and is fitted to no case, but wasn't built blind to any. Growth counted, self-limited or not, at any temperature that the paper tried, unless one foreign solid stayed favoured. The figures are rev-vdW-DF2's. Its new cases are too few for a pass. Of 6 processes that grew the metal, it grew it in 3, but all of those are just old cases with one more dose. In 6 that grew an oxide or a nitride, it grew no metal, but nothing else either. For 7 precursors, its temperatures of decomposition were a mean 219 K from the published ones (42% of the absolute temperature; +162 K with its sign), or 120 K (23%; +40 K) if their carbon can become graphite, against 85 K for guessing their median. Many of the published ones are only upper bounds, and one is disputed. On the old cases, which are no test of the changes, it grew the metal in 19 of the 24 that did (RPBE in 4, and rev-vdW-DF2 in 2 if every adsorbate crowds every other), and wrongly in 3 of the 11 that didn't. It was off by 78 K (16%; +58 K) in 18 lowest reported temperatures of growth, against 47 K for guessing, and by 267 K (50%; +255 K) in 8 of decomposition, or 126 K (24%; +37 K) with graphite, against 86 K. Temperatures outside 50 to 650 °C count as those ends, and without graphite 9 of the 15 precursors didn't decompose below 650 °C. Most of the processes that grew the metal burn the ligands of Ru, Rh or Ir, and none confirms the model's growth from a chloride, or of a silicide or an aluminide. The model also missed our pass mark on published processes for Co, Cu, Ni, Pt, W and four nitrides, with no silicide or aluminide among them. They were listed beforehand, but the model was then changed after runs on closely related cycles, and a few weren't calculated. In rev-vdW-DF2 it grew the metal in 13 of 15 that did (7 if every adsorbate crowds every other, and 4 in RPBE), though two of those were only a Cu precursor's own decomposition. The count stayed at 13 until more of nitrogen's steps were added, which made it 14, but that came after these results had been seen, so the gain is no test. It grew the metal in just 2 of 12 more that had been set aside as poorer tests. It grew a conducting nitride in 2 of 10 that did, and only from 450 °C. Of 28 that gave an oxide, another nitride or nothing, it wrongly grew the conductor in 11 (4 with that crowding), and nothing in 14. With O₂ or O₃ as the only co-reactant, all 12 processes of Co, Cu, Ni and W really gave oxides, but it gave the metal in 7. It was off by a mean 122 K (23% of the absolute temperature; +89 K with its sign) in 11 lowest reported temperatures of growth, most of all on the nitrides, against 79 K for guessing their median. In 11 temperatures of decomposition, many only bounds and none on Cu or Ni, it was off by 264 K (51%; +264 K), or 135 K (26%; +84 K) with graphite, against 66 K. Those figures count as 650 °C the 2 that didn't grow below that, and the 7 that didn't decompose (1 with graphite)."], "members": [{"member": "Cu(P(CH3)3)(acac)", "note": "At 500 °C in rev-vdW-DF2 the deposit rises in step with the precursor's dose, though the precursor alone deposits almost nothing. That run has only the shared steps, and may crowd the precursor's own O, N or Si differently, so either result may be false. The precursor's carbon has no sink in the model's main runs, so any that stays shuts the face, and limits the growth by assumption. A lack of deposition by the precursor alone, or a window's upper end, is therefore no sign that it's stable. In the other limit, if its carbon can also become graphite with no barrier, which may be too easy, the precursor alone first goes on depositing at 50 °C in rev-vdW-DF2. Only bare C atoms and chains become graphite, so any other fragments can jam the face, and delay that by over 100 K. Growth counts as self-limited at 175 and 325 to 475 °C in rev-vdW-DF2; 400 to 575 °C in r²SCAN+rVV10; 200 °C in optB88-vdW, though it's unlimited at a lower temperature. Only thresholds tell the two apart, so it may still rise in step with the dose. At 400 °C in r²SCAN+rVV10 the cycles don't settle, but swing, and their mean is given. Such swings need the model's uniform layer, and may not be real.", "rev-vdW-DF2": 0.0, "r²SCAN+rVV10": 0.0, "optB88-vdW": 0.0, "RPBE": 0.0}, {"member": "Cu(P(CH3)3)Cp", "note": "As the precursor lands, a ligand already lets go of much of its hold on the metal, so its binding includes that, and its first barriers aren't those of the whole molecule. Whether a search finds such a form is partly chance, and can make similar precursors' binding differ by over 2 eV. The precursor's carbon has no sink in the model's main runs, so any that stays shuts the face, and limits the growth by assumption. A lack of deposition by the precursor alone, or a window's upper end, is therefore no sign that it's stable. In the other limit, if its carbon can also become graphite with no barrier, which may be too easy, the precursor alone first goes on depositing at 400 °C in rev-vdW-DF2. Only bare C atoms and chains become graphite, so any other fragments can jam the face, and delay that by over 100 K.", "rev-vdW-DF2": 0.0, "r²SCAN+rVV10": 100.0, "optB88-vdW": 0.0, "RPBE": 0.0}, {"member": "Cu(acac)2", "note": "At 500 to 525 °C in rev-vdW-DF2; 525 °C in optB88-vdW the deposit rises in step with the precursor's dose, though the precursor alone deposits almost nothing. That run has only the shared steps, and may crowd the precursor's own O, N or Si differently, so either result may be false. As the precursor lands, a ligand already lets go of much of its hold on the metal, so its binding includes that, and its first barriers aren't those of the whole molecule. Whether a search finds such a form is partly chance, and can make similar precursors' binding differ by over 2 eV. The precursor's carbon has no sink in the model's main runs, so any that stays shuts the face, and limits the growth by assumption. A lack of deposition by the precursor alone, or a window's upper end, is therefore no sign that it's stable. In the other limit, if its carbon can also become graphite with no barrier, which may be too easy, the precursor alone first goes on depositing at 450 °C in rev-vdW-DF2. Only bare C atoms and chains become graphite, so any other fragments can jam the face, and delay that by over 100 K. At 425 °C in rev-vdW-DF2; 400 °C in r²SCAN+rVV10 the cycles don't settle, but swing, and their mean is given. Such swings need the model's uniform layer, and may not be real.", "rev-vdW-DF2": 0.0, "r²SCAN+rVV10": 75.0, "optB88-vdW": 0.0, "RPBE": 0.0}, {"member": "Cu(dmap)2", "note": "Published ALD with this precursor runs at 80 to 175 °C, so any deposition by itself there, and the unlimited growth that follows from it, are probably false. As the precursor lands, a ligand already lets go of much of its hold on the metal, so its binding includes that, and its first barriers aren't those of the whole molecule. Whether a search finds such a form is partly chance, and can make similar precursors' binding differ by over 2 eV. The precursor's carbon has no sink in the model's main runs, so any that stays shuts the face, and limits the growth by assumption. A lack of deposition by the precursor alone, or a window's upper end, is therefore no sign that it's stable. In the other limit, if its carbon can also become graphite with no barrier, which may be too easy, the precursor alone first goes on depositing at 50 °C in rev-vdW-DF2. Only bare C atoms and chains become graphite, so any other fragments can jam the face, and delay that by over 100 K.", "rev-vdW-DF2": 0.0, "r²SCAN+rVV10": 0.0, "optB88-vdW": 0.0, "RPBE": 0.0}, {"member": "Cu(hfac)(cod)", "note": "As the precursor lands, a ligand already lets go of much of its hold on the metal, so its binding includes that, and its first barriers aren't those of the whole molecule. Whether a search finds such a form is partly chance, and can make similar precursors' binding differ by over 2 eV. The precursor's carbon has no sink in the model's main runs, so any that stays shuts the face, and limits the growth by assumption. A lack of deposition by the precursor alone, or a window's upper end, is therefore no sign that it's stable. In the other limit, if its carbon can also become graphite with no barrier, which may be too easy, the precursor alone first goes on depositing at 50 °C in rev-vdW-DF2. Only bare C atoms and chains become graphite, so any other fragments can jam the face, and delay that by over 100 K. Growth counts as self-limited at 200 to 300 and 475 to 650 °C in rev-vdW-DF2; 200 and 375 to 650 °C in r²SCAN+rVV10; 225 to 375 and 575 to 650 °C in optB88-vdW, though it's unlimited at a lower temperature. Only thresholds tell the two apart, so it may still rise in step with the dose. ", "rev-vdW-DF2": 0.0, "r²SCAN+rVV10": 0.0, "optB88-vdW": 0.0, "RPBE": 0.0}, {"member": "Cu(hfac)(vtms)", "note": "The precursor's carbon has no sink in the model's main runs, so any that stays shuts the face, and limits the growth by assumption. A lack of deposition by the precursor alone, or a window's upper end, is therefore no sign that it's stable. In the other limit, if its carbon can also become graphite with no barrier, which may be too easy, the precursor alone still stops up to 650 °C in rev-vdW-DF2. Other residues, or fragments that don't reach bare C, can still shut the face, so that is no sign of stability either. At 575 °C in rev-vdW-DF2; 650 °C in optB88-vdW the cycles don't settle, but swing, and their mean is given. Such swings need the model's uniform layer, and may not be real.", "rev-vdW-DF2": 0.0, "r²SCAN+rVV10": 0.0, "optB88-vdW": 0.0, "RPBE": 0.0}, {"member": "Cu(hfac)2", "note": "As the precursor lands, a ligand already lets go of much of its hold on the metal, so its binding includes that, and its first barriers aren't those of the whole molecule. Whether a search finds such a form is partly chance, and can make similar precursors' binding differ by over 2 eV. The precursor's carbon has no sink in the model's main runs, so any that stays shuts the face, and limits the growth by assumption. A lack of deposition by the precursor alone, or a window's upper end, is therefore no sign that it's stable. In the other limit, if its carbon can also become graphite with no barrier, which may be too easy, the precursor alone still stops up to 650 °C in rev-vdW-DF2. Other residues, or fragments that don't reach bare C, can still shut the face, so that is no sign of stability either.", "rev-vdW-DF2": 0.0, "r²SCAN+rVV10": 0.0, "optB88-vdW": 0.0, "RPBE": 0.0}, {"member": "[Cu(Me-amd)]2", "note": "As the precursor lands, a ligand already lets go of much of its hold on the metal, so its binding includes that, and its first barriers aren't those of the whole molecule. Whether a search finds such a form is partly chance, and can make similar precursors' binding differ by over 2 eV. The precursor's carbon has no sink in the model's main runs, so any that stays shuts the face, and limits the growth by assumption. A lack of deposition by the precursor alone, or a window's upper end, is therefore no sign that it's stable. In the other limit, if its carbon can also become graphite with no barrier, which may be too easy, the precursor alone first goes on depositing at 125 °C in rev-vdW-DF2. Only bare C atoms and chains become graphite, so any other fragments can jam the face, and delay that by over 100 K.", "rev-vdW-DF2": 0.0, "r²SCAN+rVV10": 0.0, "optB88-vdW": 0.0, "RPBE": 0.0}, {"member": "[Cu(iPr-amd)]2", "note": "As the precursor lands, a ligand already lets go of much of its hold on the metal, so its binding includes that, and its first barriers aren't those of the whole molecule. Whether a search finds such a form is partly chance, and can make similar precursors' binding differ by over 2 eV. The precursor's carbon has no sink in the model's main runs, so any that stays shuts the face, and limits the growth by assumption. A lack of deposition by the precursor alone, or a window's upper end, is therefore no sign that it's stable. In the other limit, if its carbon can also become graphite with no barrier, which may be too easy, the precursor alone first goes on depositing at 50 °C in rev-vdW-DF2. Only bare C atoms and chains become graphite, so any other fragments can jam the face, and delay that by over 100 K.", "rev-vdW-DF2": 0.0, "r²SCAN+rVV10": 0.0, "optB88-vdW": 0.0, "RPBE": 0.0}, {"member": "[CuCl]3", "note": "For this halide the functionals may err downhill. rev-vdW-DF2's enthalpy of 1/4 [CuCl]4(g) → Cu(s) + 1/2 Cl2(g) at 25 °C is 0.72 eV, 28% under ωB97M-V's 1.00 (which uses the metal's measured sublimation), and optB88-vdW's is near it. So their growth, above all by the precursor alone, may be false or begin too cold. In rev-vdW-DF2 CuCl's dose is over 10,000 times its vapour pressure at 50 °C, so it would probably just condense there. The model doesn't let it, so any growth there may be false. Growth counts as self-limited at 475 to 575 °C in rev-vdW-DF2, though it's unlimited at a lower temperature. Only thresholds tell the two apart, so it may still rise in step with the dose.", "rev-vdW-DF2": 0.0, "r²SCAN+rVV10": 50.0, "optB88-vdW": 0.0, "RPBE": 0.0}, {"member": "[CuI]3", "note": "For this halide the functionals may err downhill. rev-vdW-DF2's enthalpy of 1/4 [CuI]4(g) → Cu(s) + 1/2 I2(g) at 25 °C is 0.16 eV, 62% under ωB97M-V's 0.42 (which uses the metal's measured sublimation), and optB88-vdW's is near it. So their growth, above all by the precursor alone, may be false or begin too cold. In rev-vdW-DF2 CuI's dose is over 10,000 times its vapour pressure at 50 to 175 °C, so it would probably just condense there. The model doesn't let it, so any growth there may be false.", "rev-vdW-DF2": 0.0, "r²SCAN+rVV10": 0.0, "optB88-vdW": 0.0, "RPBE": 0.0}], "agreement": {"margin": 25.0, "all methods but RPBE": {"on_each_member's_sign": {"agree": 0, "disagree": 0, "too_close_to_tell": 11}, "on_each_pair's_order": {"agree": 0, "disagree": 0, "too_close_to_tell": 55}}, "all methods": {"on_each_member's_sign": {"agree": 0, "disagree": 0, "too_close_to_tell": 11}, "on_each_pair's_order": {"agree": 0, "disagree": 0, "too_close_to_tell": 55}}, "r²SCAN+rVV10 against rev-vdW-DF2": {"on_each_member's_sign": {"agree": 0, "disagree": 0, "too_close_to_tell": 11}, "on_each_pair's_order": {"agree": 0, "disagree": 0, "too_close_to_tell": 55}, "mean_difference": 20.5, "mean_absolute_difference_as_percent_of_the_mean_size": null, "mean_absolute_difference_in_changes_between_members_as_percent_of_their_mean_size": null}, "optB88-vdW against rev-vdW-DF2": {"on_each_member's_sign": {"agree": 0, "disagree": 0, "too_close_to_tell": 11}, "on_each_pair's_order": {"agree": 0, "disagree": 0, "too_close_to_tell": 55}, "mean_difference": 0.0, "mean_absolute_difference_as_percent_of_the_mean_size": null, "mean_absolute_difference_in_changes_between_members_as_percent_of_their_mean_size": null}, "RPBE against rev-vdW-DF2": {"on_each_member's_sign": {"agree": 0, "disagree": 0, "too_close_to_tell": 11}, "on_each_pair's_order": {"agree": 0, "disagree": 0, "too_close_to_tell": 55}, "mean_difference": 0.0, "mean_absolute_difference_as_percent_of_the_mean_size": null, "mean_absolute_difference_in_changes_between_members_as_percent_of_their_mean_size": null}}}]}